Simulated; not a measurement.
{"series": "Adsorption of compounds of S on amorphous HfO₂ with 6.7 OH per nm²", "what_changes": "the ligands", "about": "These values are gathered from the members' own records, and the series may have further members that aren't given here. A pair of members is compared in the methods that have both. The methods disagree on it if two put it in opposite orders, each by more than any stated margin, and it's otherwise too close to tell if one is within that margin. Signs are counted likewise. A percentage is null where the mean size is within the margin. Agreement between methods doesn't show that they're right.", "quantities": [{"quantity": "adsorption energy, in eV", "methods_and_checks": ["Plane-wave PAW DFT, with one adsorbate in a periodic slab's cell. A learned potential proposed the poses, r²SCAN+rVV10 relaxed the best, and the other functionals took its lowest structure, which they relaxed again on metals and left as it was elsewhere, so another form may be lower in them. Each value is for the lowest structure found in which the adsorbate stays whole, counted from the clean slab and the free adsorbate, and is negative for binding. A member that reacted in every start, or in effect in its lowest structure, is missing. Reactions weren't searched for and no barrier was calculated, so a member with no remark on a lower product may be only metastable too. Members can also differ in their cell, as each one's coverage shows, and unlike surfaces in their slab's thickness and in how fully they're ended."], "members": [{"member": "SOCl2", "note": "0.8 per nm²; O bonded to the surface's Hf at 2.62 Å, hydrogen-bonded, reaching below the outermost atoms; the search also met a lower product of a reaction, at -1.93 eV in r²SCAN+rVV10; its class is unchecked against measurements", "r²SCAN+rVV10": -0.93, "rev-vdW-DF2": -0.73, "RPBE-D3": -0.57, "HSE06-D3": -0.93, "ωB97M-V": -0.95}, {"member": "SF4", "note": "0.8 per nm²; F bonded to the surface's Hf at 2.34 Å, reaching below the outermost atoms; its class is unchecked against measurements", "r²SCAN+rVV10": -1.06, "rev-vdW-DF2": -0.8, "RPBE-D3": -0.53, "HSE06-D3": -0.79, "ωB97M-V": -0.98}, {"member": "SF6", "note": "0.8 per nm²; F partly bonded to the surface's Hf at 2.95 Å, reaching below the outermost atoms; its class is unchecked against measurements", "r²SCAN+rVV10": -0.48, "rev-vdW-DF2": -0.32, "RPBE-D3": -0.34, "HSE06-D3": -0.46, "ωB97M-V": -0.48}], "agreement": {"margin": 0.05, "all methods": {"on_each_member's_sign": {"agree": 3, "disagree": 0}, "on_each_pair's_order": {"agree": 2, "disagree": 1}}, "rev-vdW-DF2 against r²SCAN+rVV10": {"on_each_member's_sign": {"agree": 3, "disagree": 0}, "on_each_pair's_order": {"agree": 3, "disagree": 0}, "mean_difference": 0.207, "mean_absolute_difference_as_percent_of_the_mean_size": 25.1, "mean_absolute_difference_in_changes_between_members_as_percent_of_their_mean_size": 17.2}, "RPBE-D3 against r²SCAN+rVV10": {"on_each_member's_sign": {"agree": 3, "disagree": 0}, "on_each_pair's_order": {"agree": 2, "disagree": 0, "too_close_to_tell": 1}, "mean_difference": 0.343, "mean_absolute_difference_as_percent_of_the_mean_size": 41.7, "mean_absolute_difference_in_changes_between_members_as_percent_of_their_mean_size": 67.2}, "HSE06-D3 against r²SCAN+rVV10": {"on_each_member's_sign": {"agree": 3, "disagree": 0}, "on_each_pair's_order": {"agree": 2, "disagree": 1}, "mean_difference": 0.0967, "mean_absolute_difference_as_percent_of_the_mean_size": 11.7, "mean_absolute_difference_in_changes_between_members_as_percent_of_their_mean_size": 46.6}, "ωB97M-V against r²SCAN+rVV10": {"on_each_member's_sign": {"agree": 3, "disagree": 0}, "on_each_pair's_order": {"agree": 2, "disagree": 0, "too_close_to_tell": 1}, "mean_difference": 0.02, "mean_absolute_difference_as_percent_of_the_mean_size": 4.0, "mean_absolute_difference_in_changes_between_members_as_percent_of_their_mean_size": 17.2}}}]}